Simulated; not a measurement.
{"formula": "CaVO2(PO4)", "space_group": "P2_1/c", "property": "Bader charges", "method": {"name": "r²SCAN, with Bader's analysis of the density", "program": "our DFT code", "known_error": "In our tests on over 100 crystals, our DFT code's and VASP's mean charges of an element differed by 0.01 e in the median, and by about 0.3 e at most, in perchlorates, where our DFT code's match a calculation with all the electrons."}, "notes": ["Sites are numbered by element in the order of the structure's list, and are given only where an element's atoms differ by 0.05 e or more.", "A Bader charge is not an oxidation state: in a salt it's usually smaller, and in an alloy it also counts how the atoms share the space.", "Our own script averages the atoms' charges, and gives any maximum of the density on a bond between two like atoms of a non-metal or metalloid to those atoms.", "The remaining notes are on the crystal's structure and ground state.", "In our tests on thirteen oxides of pentavalent V, the gap in r²SCAN was from 13% narrower than the measured one to 30% wider, and more often wider."], "values": {"mean_charges_e": {"Ca": 1.69, "V": 2.33, "P": 3.87, "O": -1.32}, "charges_of_unlike_sites_e": {"O1": -0.92, "O2": -1.55, "O3": -1.46, "O4": -0.99, "O5": -1.52, "O6": -1.45}, "mean_basin_volumes_Å3": {"Ca": 12.3, "V": 6.5, "P": 2.7, "O": 14.1}}, "structure": {"cell": {"a": 5.366, "b": 9.492, "c": 8.367, "beta": 94.83}, "sites": [["Ca", "4e", 0.1161, 0.1888, 0.4443], ["V", "4e", 0.3349, 0.5951, 0.4102], ["P", "4e", 0.3377, 0.5954, 0.7911], ["O", "4e", 0.0673, 0.6494, 0.3258], ["O", "4e", 0.1207, 0.561, 0.8883], ["O", "4e", 0.2475, 0.6559, 0.6221], ["O", "4e", 0.3067, 0.077, 0.9541], ["O", "4e", 0.489, 0.2064, 0.6227], ["O", "4e", 0.4803, 0.0457, 0.2718]], "relaxed_in": "r²SCAN", "starting_structure": "a guess, made by putting other elements into another crystal's structure, and relaxing or resizing it with learned potentials"}, "ground_state": {"method": "r²SCAN", "program": "our DFT code", "energy_above_hull_meV_per_atom": 0, "magnetic_order": "none"}, "run_times": {"this_property": ["Our DFT code, r²SCAN single point with Bader charges (36 atoms, 84 k-points): 27 s on 16 vCPUs (AMD EPYC)."]}}